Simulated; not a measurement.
{"subject": "Diffusion of F along the Σ7 (321)[-111] symmetric tilt boundary of W (bcc)", "series": ["Solutes and the host's own atoms diffusing along the Σ7 (321)[-111] symmetric tilt boundary of W (bcc), in which the moving element changes", "Diffusion of F along grain boundaries of W (bcc), in which the boundary changes", "Diffusion of F along the Σ7 (321)[-111] symmetric tilt boundary of metals, in which the host changes"], "method": "Plane-wave PAW r²SCAN, at a cutoff of 570 eV, with no spin–orbit coupling, zero-point energy, tunnelling or entropy. The periodic cell has 150 sites and one defect, 9.4 Å from its images. Its size is fixed, as are the atoms at its second boundary, 13.0 Å away. The perfect crystal's cell has 128 sites, and meshes that are about as dense. A learned potential proposed the defect's forms and the hops between them, some of several atoms at once, within about 4.5 Å of the boundary. An optimiser of ours then relaxed on r²SCAN's forces the forms that might be lowest, and the forms and saddles of the lowest routes, aiming at 0.03 eV/Å, on 4 k-points and with a Gaussian smearing of 0.25 eV. Those runs had no spin. Hops in which atoms pass from site to site in a ring round the cell were left out. Each relaxed hop was traced from end to end, in steps that move no atom by more than about 1 Å, so a short one may have no points but its ends and its top. No frequencies were calculated. Each energy is a single point on 26 k-points, with a search for lower electronic states, extrapolated from a smearing of 0.15 eV. There the program solves a few k-points and interpolates to the rest, and the search's trials take a coarser mesh. The other methods are such single points on r²SCAN's deciding structures, on 26 k-points, scaled to their own volume of W: PBEsol (510 eV, lengths × 0.9952) and RPBE (510 eV, lengths × 1.0091). Lengths, charges and moments are r²SCAN's. A route is a chain of hops that carries F on without end, at least partly along the named direction, and its migration barrier is its highest point over that defect's lowest form. A guest and its vacancy or extra atom travel together, within about half the cell's width, so routes on which they part are left out. Each activation energy counts from the lowest state in its own cell, so where the boundary binds the mover it can have a higher one than the crystal and still carry more. An activation energy adds the cost of forming that defect from the lowest state of F in the same cell, with the host's atoms taken from or given to the perfect crystal.", "known_errors": "In random cases without a gap, a second search, twice as hard and on another potential, changed the easiest direction's value by 0.03 eV on average (2% of the mean value), and by over 0.1 eV in 4 of 32, and the other direction's by 0.02 eV on average (1% of the mean value), and by over 0.1 eV in 3 of 32. In tests, mostly of metals' grain boundaries, a new search in a cell of about twice the area changed the easiest direction's value by 0.15 eV on average (8% of the mean value), and by over 0.1 eV in 7 of 12, and the other direction's by 0.13 eV on average (6% of the mean value), and by over 0.1 eV in 3 of 11. One ordered boundary or interface at 0 K isn't a real one, which is more disordered and has many routes.", "lab_check": "This sort missed its lab check, of activation energies in metals. Differences between guests in one metal were off by 0.41 eV, or 148% of their measured size. Differences between metals' self-diffusion were off by 0.50 eV, or 54% of their measured size. Most guests' measurements are of the triple product, which includes segregation, and were compared with the route's top over the guest in the perfect crystal. The median of three of our higher-energy boundaries stood for a polycrystal. Each was taken in its easiest direction, though a real polycrystal needs the harder ones too.", "clean_boundary": {"method": "r²SCAN", "crystal": "bcc", "sigma": 7, "disorientation_deg": 38.21, "energy_J_m2": 2.531, "excess_volume_A": 0.29, "work_of_separation_J_m2": 5.1, "roomiest_hole_radius_A": 2.1, "roomiest_hole_radius_in_the_bulk_A": 1.77, "repeat_in_coincidence_cells": 1, "found_by": "A search of 3,081 trials on interatomic potentials, ranked by the learned PET-MAD, varied the grains' slide, the boundary's number of atoms and its repeat, at the crystal's composition. r²SCAN relaxed the lowest candidates, and this is the lowest of those that ended soundly, or the simplest that ties with it."}, "in_the_perfect_crystal": [{"defect": "F on a site", "searched": {"PET-MAD": {"starts": 5, "forms": 2}, "r²SCAN": {"forms": 1}}, "forms": [{"form": "A", "F": {"neighbours_A": {"W": [2.19, 2.33, 2.34, 2.34, 2.35]}, "next_atom_beyond_those_A": 3.35, "Voronoi_volume_A3": 14.9, "from_the_nearest_W_site_A": 1.06, "Bader_charge_e": -0.79}, "over_the_lowest_form_eV": {"r²SCAN": 0.0}}], "lowest_form_over_the_lowest_state_of_F_here_eV": {"r²SCAN": 0.0, "PBEsol": 0.0, "RPBE": 0.0}}, {"defect": "F in place of W, with one W vacancy", "not_calculated": "The learned potential put this defect's forms, and any routes that it found, over 1 eV above another's."}, {"defect": "F as an interstitial", "searched": {"PET-MAD": {"starts": 22, "forms": 2, "paths": 70}, "r²SCAN": {"forms": 1, "paths": 5, "further_tops_looked_at": 5}}, "forms": [{"form": "A", "F": {"neighbours_A": {"W": [2.01, 2.01, 2.02, 2.02]}, "next_atom_beyond_those_A": 2.9, "Voronoi_volume_A3": 10.8, "Bader_charge_e": -0.84}, "over_the_lowest_form_eV": {"r²SCAN": 0.0}}], "lowest_form_over_the_lowest_state_of_F_here_eV": {"r²SCAN": 0.59, "PBEsol": 0.68, "RPBE": 0.81}, "main_hops": [{"hop": 1, "between_forms": ["A", "A"], "atoms_that_move_A": [["F", 1.12]], "F_at_the_top": {"neighbours_A": {"W": [1.97, 1.97, 2.04, 2.37, 2.37]}, "next_atom_beyond_those_A": 2.8, "Voronoi_volume_A3": 10.9, "Bader_charge_e": -0.85}, "top_over_its_two_ends_eV": {"r²SCAN": [0.37, 0.37]}, "top_over_the_lowest_form_eV": {"r²SCAN": 0.37}}], "lowest_route_in_any_direction": {"hops_in_a_repeat": 4, "repeat_A": 3.17, "highest_hop": 1, "migration_barrier_eV": {"r²SCAN": 0.37, "PBEsol": 0.36, "RPBE": 0.33}}}], "at_the_boundary": [{"defect": "F on a site", "searched": {"PET-MAD": {"starts": 26, "forms": 10}, "r²SCAN": {"forms": 2}}, "forms": [{"form": "A", "F": {"height_A": 1.31, "neighbours_A": {"W": [2.06, 2.11, 2.16]}, "next_atom_beyond_those_A": 3.11, "Voronoi_volume_A3": 16.1, "from_the_nearest_W_site_A": 1.06, "Bader_charge_e": -0.79}, "over_the_lowest_form_eV": {"r²SCAN": 0.0}}], "lowest_form_over_the_lowest_state_of_F_here_eV": {"r²SCAN": 1.01, "PBEsol": 0.99, "RPBE": 0.84}}, {"defect": "F in place of W, with one W vacancy", "not_calculated": "The learned potential put this defect's forms, and any routes that it found, over 1 eV above another's."}, {"defect": "F as an interstitial", "searched": {"PET-MAD": {"starts": 130, "forms": 42, "paths": 298}, "r²SCAN": {"forms": 6, "paths": 12, "further_tops_looked_at": 2}}, "forms": [{"form": "A", "F": {"height_A": 0.32, "neighbours_A": {"W": [2.15, 2.19, 2.21, 2.21]}, "next_atom_beyond_those_A": 2.81, "Voronoi_volume_A3": 13.6, "Bader_charge_e": -0.83}, "over_the_lowest_form_eV": {"r²SCAN": 0.0}}, {"form": "B", "F": {"height_A": 0.28, "neighbours_A": {"W": [2.14, 2.26, 2.28, 2.29, 2.53, 2.76]}, "next_atom_beyond_those_A": 3.17, "Voronoi_volume_A3": 13.5, "Bader_charge_e": -0.83}, "over_the_lowest_form_eV": {"r²SCAN": 0.03}}, {"form": "C", "F": {"height_A": 0.49, "neighbours_A": {"W": [2.11, 2.13, 2.15, 2.22]}, "next_atom_beyond_those_A": 2.89, "Voronoi_volume_A3": 14.0, "Bader_charge_e": -0.82}, "over_the_lowest_form_eV": {"r²SCAN": 0.07}}, {"form": "D", "F": {"height_A": 0.82, "neighbours_A": {"W": [2.17, 2.18, 2.18, 2.19]}, "next_atom_beyond_those_A": 2.69, "Voronoi_volume_A3": 13.5, "Bader_charge_e": -0.83}, "over_the_lowest_form_eV": {"r²SCAN": 0.21}}, {"form": "E", "F": {"height_A": 0.66, "neighbours_A": {"W": [2.04, 2.07, 2.1, 2.13]}, "next_atom_beyond_those_A": 2.71, "Voronoi_volume_A3": 11.8, "Bader_charge_e": -0.83}, "over_the_lowest_form_eV": {"r²SCAN": 2.37}}, {"form": "F", "F": {"height_A": 1.51, "neighbours_A": {"W": [2.09, 2.21, 2.22, 2.34]}, "next_atom_beyond_those_A": 2.65, "Voronoi_volume_A3": 13.0, "Bader_charge_e": -0.81}, "host_atoms_well_off_their_sites": 1, "over_the_lowest_form_eV": {"r²SCAN": 2.79}}], "lowest_form_over_the_lowest_state_of_F_here_eV": {"r²SCAN": 0.0, "PBEsol": 0.0, "RPBE": 0.0}, "main_hops": [{"hop": 1, "between_forms": ["B", "A"], "atoms_that_move_A": [["F", 0.57]], "F_at_the_top": {"height_A": 0.3, "neighbours_A": {"W": [2.14, 2.22, 2.23, 2.49, 2.53, 2.68]}, "next_atom_beyond_those_A": 3.19, "Voronoi_volume_A3": 13.6, "Bader_charge_e": -0.83}, "top_over_its_two_ends_eV": {"r²SCAN": [0.02, 0.05]}, "top_over_the_lowest_form_eV": {"r²SCAN": 0.05}}, {"hop": 2, "between_forms": ["D", "A"], "atoms_that_move_A": [["F", 1.13]], "F_at_the_top": {"height_A": 0.64, "neighbours_A": {"W": [2.13, 2.15, 2.19]}, "next_atom_beyond_those_A": 2.58, "Voronoi_volume_A3": 13.6, "Bader_charge_e": -0.84}, "top_over_its_two_ends_eV": {"r²SCAN": [0.14, 0.35]}, "top_over_the_lowest_form_eV": {"r²SCAN": 0.35}}, {"hop": 3, "between_forms": ["B", "D"], "atoms_that_move_A": [["F", 1.84]], "F_at_the_top": {"height_A": 0.65, "neighbours_A": {"W": [2.1, 2.11, 2.14]}, "next_atom_beyond_those_A": 2.58, "Voronoi_volume_A3": 14.0, "Bader_charge_e": -0.83}, "top_over_its_two_ends_eV": {"r²SCAN": [0.38, 0.2]}, "top_over_the_lowest_form_eV": {"r²SCAN": 0.41}}, {"hop": 4, "between_forms": ["E", "A"], "atoms_that_move_A": [["F", 3.04]], "F_at_the_top": {"height_A": 1.33, "neighbours_A": {"W": [2.03, 2.09, 2.1]}, "next_atom_beyond_those_A": 2.36, "Voronoi_volume_A3": 12.4, "Bader_charge_e": -0.83}, "top_over_its_two_ends_eV": {"r²SCAN": [0.39, 2.76]}, "top_over_the_lowest_form_eV": {"r²SCAN": 2.76}}, {"hop": 5, "between_forms": ["F", "A"], "atoms_that_move_A": [["F", 3.11], ["W", 1.62]], "F_at_the_top": {"height_A": 1.06, "neighbours_A": {"W": [2.0, 2.08, 2.2, 2.22]}, "next_atom_beyond_those_A": 2.76, "Voronoi_volume_A3": 13.9, "Bader_charge_e": -0.82}, "top_over_its_two_ends_eV": {"r²SCAN": [0.42, 3.21]}, "top_over_the_lowest_form_eV": {"r²SCAN": 3.21}}, {"hop": 6, "between_forms": ["F", "E"], "atoms_that_move_A": [["W", 1.5], ["F", 1.39]], "F_at_the_top": {"height_A": 1.13, "neighbours_A": {"W": [2.12, 2.13, 2.22, 2.25, 2.3]}, "next_atom_beyond_those_A": 2.72, "Voronoi_volume_A3": 12.0, "Bader_charge_e": -0.84}, "top_over_its_two_ends_eV": {"r²SCAN": [0.46, 0.88]}, "top_over_the_lowest_form_eV": {"r²SCAN": 3.25}}], "lowest_route_along_[-111]": {"hops_in_a_repeat": 3, "repeat_A": {"[-111]": 2.74, "[1-45]": 0.0}, "highest_hop": 3, "migration_barrier_eV": {"r²SCAN": 0.41, "PBEsol": 0.41, "RPBE": 0.37}}, "lowest_route_along_[1-45]": {"hops_in_a_repeat": 3, "repeat_A": {"[-111]": 0.92, "[1-45]": 6.85}, "highest_hop": 6, "migration_barrier_eV": {"r²SCAN": 3.25, "PBEsol": 3.23, "RPBE": 3.08}}}], "result": {"in the perfect crystal": {"carried_in_r²SCAN_by": "F as an interstitial", "activation_energy_eV": {"r²SCAN": 0.96, "PBEsol": 1.04, "RPBE": 1.14}}, "along [-111]": {"carried_in_r²SCAN_by": "F as an interstitial", "activation_energy_eV": {"r²SCAN": 0.41, "PBEsol": 0.41, "RPBE": 0.37}}, "along [1-45]": {"carried_in_r²SCAN_by": "F as an interstitial", "activation_energy_eV": {"r²SCAN": 3.25, "PBEsol": 3.23, "RPBE": 3.08}}, "segregation_energy_eV_negative_if_bound": {"r²SCAN": -3.27, "PBEsol": -3.07, "RPBE": -2.89}, "easiest_top_over_the_lowest_state_in_the_perfect_crystal_eV": {"r²SCAN": -2.85, "PBEsol": -2.66, "RPBE": -2.52}, "easiest_direction_less_the_perfect_crystal_eV": {"r²SCAN": -0.54, "PBEsol": -0.63, "RPBE": -0.77}, "agreement": "The methods agree on the sign. In r²SCAN, PBEsol and RPBE the activation energy is lower along the boundary. They span 0.23 eV, or 30% of the largest.", "with_the_segregation_energy_counted": {"about": "That difference plus the segregation energy is the change in the activation energy of the flux of F, while it's dilute and in equilibrium with the perfect crystal. A strongly bound one soon fills its sites, and then gains less.", "easiest_direction_less_the_perfect_crystal_eV": {"r²SCAN": -3.81, "PBEsol": -3.7, "RPBE": -3.66}, "agreement": "The methods agree on the sign. In r²SCAN, PBEsol and RPBE that flux has a lower activation energy along the boundary. They span 0.15 eV, or 4% of the largest."}, "log10_rates": {"about": "The common logarithm of (kT/h) exp(−E/kT), per second, with that activation energy as E. The prefactor is assumed, and entropies and correlation are left out, so it may be off by a few powers of ten.", "at_100_C": {"easiest direction": {"r²SCAN": 7.4, "PBEsol": 7.4, "RPBE": 7.9, "spread": 0.5}, "perfect crystal": {"r²SCAN": -0.1, "PBEsol": -1.2, "RPBE": -2.5, "spread": 2.4}}, "at_400_C": {"easiest direction": {"r²SCAN": 10.1, "PBEsol": 10.1, "RPBE": 10.4, "spread": 0.3}, "perfect crystal": {"r²SCAN": 6.0, "PBEsol": 5.4, "RPBE": 4.6, "spread": 1.4}}}}, "structures": {"of": "F as an interstitial, at the boundary, relaxed in r²SCAN", "cell_A": [[7.3185, 6.8458, 0.0], [-6.4037, 6.8458, 0.0], [0.0, 0.0, 25.9923]], "boundary_at_z_A": 13.0, "symbols": "W W W W W W W W W W W W W W W W W W W W W W W W W W W W W W W W W W W W W W W W W W W W W W W W W W W W W W W W W W W W W W W W W W W W W W W W W W W W W W W W W W W W W W W W W W W W W W W W W W W W W W W W W W W W W W W W W W W W W W W W W W W W W W W W W W W W W W W W W W W W W W W W W W W W W W F", "lowest_form_A": [[-3.21, 8.04, 0.61], [-1.44, 10.57, 1.1], [-2.21, 8.12, 24.26], [-2.31, 12.56, 25.34], [0.45, 1.2, 0.61], [2.22, 3.72, 1.1], [1.45, 1.27, 24.26], [1.35, 5.72, 25.34], [-0.47, 8.04, 0.61], [1.3, 10.57, 1.1], [0.53, 8.12, 24.26], [0.43, 12.56, 25.34], [2.28, 8.04, 0.61], [4.05, 10.57, 1.1], [3.28, 8.12, 24.26], [3.18, 12.56, 25.34], [5.02, 8.04, 0.61], [6.79, 10.57, 1.1], [6.02, 8.12, 24.26], [5.92, 12.56, 25.34], [-2.32, 12.93, 2.15], [-2.31, 8.58, 3.01], [-3.24, 10.99, 3.77], [-4.16, 13.44, 4.66], [-1.41, 9.05, 5.5], [-2.32, 11.48, 6.32], [-2.32, 7.09, 7.18], [-3.22, 9.53, 8.04], [-4.15, 11.96, 8.82], [-1.38, 7.59, 9.71], [-2.27, 9.98, 10.67], [-3.28, 12.42, 11.25], [-3.14, 7.95, 12.32], [-2.28, 12.51, 13.6], [-3.98, 10.0, 14.31], [-3.16, 7.61, 15.16], [-3.17, 11.96, 16.04], [-2.23, 9.54, 16.83], [-1.33, 7.1, 17.69], [-4.08, 11.49, 18.54], [-3.16, 9.06, 19.36], [-3.17, 13.44, 20.21], [-2.26, 11.0, 21.09], [-1.33, 8.58, 21.86], [-4.1, 12.94, 22.74], [-3.21, 10.55, 23.72], [1.34, 6.09, 2.15], [1.34, 1.73, 3.01], [0.42, 4.14, 3.77], [-0.5, 6.59, 4.66], [2.25, 2.2, 5.5], [1.34, 4.64, 6.31], [1.34, 0.24, 7.18], [0.43, 2.68, 8.03], [-0.5, 5.12, 8.82], [2.28, 0.74, 9.72], [1.4, 3.15, 10.52], [0.4, 5.61, 11.24], [0.43, 1.06, 12.28], [1.4, 5.76, 13.65], [-0.51, 3.12, 14.25], [0.48, 0.75, 15.16], [0.48, 5.12, 16.04], [1.41, 2.7, 16.81], [2.33, 0.25, 17.69], [-0.42, 4.64, 18.54], [0.49, 2.21, 19.35], [0.49, 6.6, 20.21], [1.4, 4.16, 21.09], [2.33, 1.73, 21.86], [-0.44, 6.1, 22.74], [0.45, 3.7, 23.71], [0.42, 12.93, 2.15], [0.43, 8.58, 3.01], [-0.5, 10.99, 3.77], [-1.42, 13.44, 4.66], [1.33, 9.05, 5.51], [0.42, 11.48, 6.32], [0.43, 7.09, 7.18], [-0.48, 9.53, 8.06], [-1.41, 11.95, 8.84], [1.35, 7.59, 9.72], [0.47, 9.99, 10.7], [-0.55, 12.41, 11.25], [-0.44, 7.99, 12.34], [0.46, 12.5, 13.6], [-1.32, 9.98, 14.12], [-0.43, 7.61, 15.18], [-0.43, 11.96, 16.03], [0.49, 9.55, 16.79], [1.41, 7.1, 17.69], [-1.33, 11.49, 18.54], [-0.42, 9.06, 19.36], [-0.42, 13.44, 20.21], [0.49, 11.0, 21.09], [1.41, 8.58, 21.86], [-1.36, 12.94, 22.74], [-0.47, 10.55, 23.71], [3.16, 12.93, 2.15], [3.18, 8.58, 3.01], [2.25, 10.99, 3.77], [1.33, 13.44, 4.66], [4.08, 9.05, 5.51], [3.16, 11.48, 6.33], [3.17, 7.1, 7.18], [2.26, 9.53, 8.07], [1.34, 11.96, 8.84], [4.09, 7.58, 9.72], [3.22, 9.98, 10.69], [2.22, 12.41, 11.26], [2.32, 8.0, 12.33], [3.22, 12.49, 13.61], [1.42, 9.97, 14.12], [2.32, 7.62, 15.17], [2.31, 11.96, 16.02], [3.23, 9.55, 16.8], [4.16, 7.1, 17.69], [1.41, 11.49, 18.53], [2.32, 9.06, 19.35], [2.32, 13.44, 20.21], [3.23, 11.0, 21.09], [4.16, 8.58, 21.86], [1.39, 12.94, 22.74], [2.28, 10.55, 23.71], [5.91, 12.93, 2.15], [5.92, 8.58, 3.01], [4.99, 10.99, 3.77], [4.07, 13.44, 4.66], [6.82, 9.05, 5.5], [5.91, 11.48, 6.32], [5.91, 7.09, 7.18], [5.0, 9.53, 8.06], [4.08, 11.96, 8.84], [6.84, 7.59, 9.72], [5.93, 10.0, 10.63], [4.97, 12.42, 11.26], [5.06, 8.0, 12.33], [5.97, 12.48, 13.62], [4.16, 9.96, 14.13], [5.05, 7.59, 15.18], [5.05, 11.97, 16.04], [5.97, 9.54, 16.8], [6.9, 7.1, 17.69], [4.15, 11.49, 18.53], [5.07, 9.06, 19.36], [5.06, 13.44, 20.21], [5.97, 11.0, 21.09], [6.9, 8.58, 21.86], [4.13, 12.94, 22.74], [5.02, 10.55, 23.71], [1.03, 3.15, 12.67]], "top_of_the_easiest_route_A": [[-3.21, 8.04, 0.61], [-1.44, 10.57, 1.1], [-2.21, 8.12, 24.26], [-2.31, 12.56, 25.34], [0.45, 1.2, 0.61], [2.22, 3.72, 1.1], [1.45, 1.27, 24.26], [1.35, 5.72, 25.34], [-0.47, 8.04, 0.61], [1.3, 10.57, 1.1], [0.53, 8.12, 24.26], [0.43, 12.56, 25.34], [2.28, 8.04, 0.61], [4.05, 10.57, 1.1], [3.28, 8.12, 24.26], [3.18, 12.56, 25.34], [5.02, 8.04, 0.61], [6.79, 10.57, 1.1], [6.02, 8.12, 24.26], [5.92, 12.56, 25.34], [-2.32, 12.93, 2.15], [-2.32, 8.58, 3.01], [-3.24, 10.99, 3.77], [-4.16, 13.44, 4.66], [-1.41, 9.05, 5.5], [-2.33, 11.48, 6.32], [-2.32, 7.09, 7.18], [-3.23, 9.52, 8.04], [-4.15, 11.95, 8.83], [-1.4, 7.59, 9.72], [-2.28, 9.98, 10.69], [-3.28, 12.41, 11.25], [-3.19, 7.98, 12.34], [-2.28, 12.5, 13.6], [-4.02, 9.98, 14.17], [-3.16, 7.61, 15.18], [-3.17, 11.96, 16.03], [-2.24, 9.55, 16.8], [-1.32, 7.1, 17.7], [-4.07, 11.5, 18.54], [-3.16, 9.06, 19.36], [-3.17, 13.45, 20.21], [-2.26, 11.0, 21.09], [-1.33, 8.58, 21.86], [-4.1, 12.94, 22.74], [-3.21, 10.55, 23.72], [1.34, 6.09, 2.14], [1.34, 1.73, 3.01], [0.42, 4.14, 3.76], [-0.5, 6.59, 4.66], [2.25, 2.2, 5.5], [1.33, 4.63, 6.31], [1.34, 0.24, 7.18], [0.44, 2.68, 8.03], [-0.5, 5.12, 8.81], [2.27, 0.73, 9.72], [1.43, 3.14, 10.58], [0.39, 5.6, 11.23], [0.56, 1.03, 12.38], [1.37, 5.64, 13.6], [-0.38, 3.21, 14.42], [0.5, 0.76, 15.19], [0.49, 5.13, 16.06], [1.43, 2.7, 16.84], [2.33, 0.26, 17.7], [-0.42, 4.65, 18.55], [0.5, 2.21, 19.36], [0.49, 6.6, 20.21], [1.4, 4.16, 21.09], [2.33, 1.73, 21.86], [-0.44, 6.1, 22.74], [0.45, 3.7, 23.72], [0.42, 12.93, 2.15], [0.43, 8.58, 3.01], [-0.5, 10.99, 3.77], [-1.42, 13.43, 4.66], [1.33, 9.04, 5.5], [0.42, 11.48, 6.32], [0.42, 7.09, 7.18], [-0.49, 9.53, 8.06], [-1.41, 11.95, 8.84], [1.35, 7.59, 9.72], [0.47, 9.98, 10.7], [-0.53, 12.41, 11.26], [-0.43, 7.98, 12.34], [0.47, 12.49, 13.61], [-1.31, 9.97, 14.11], [-0.42, 7.61, 15.17], [-0.44, 11.96, 16.03], [0.5, 9.55, 16.79], [1.42, 7.11, 17.69], [-1.33, 11.49, 18.53], [-0.42, 9.06, 19.35], [-0.42, 13.44, 20.21], [0.49, 11.0, 21.09], [1.41, 8.58, 21.86], [-1.35, 12.94, 22.74], [-0.47, 10.55, 23.72], [3.16, 12.93, 2.14], [3.17, 8.58, 3.01], [2.24, 10.99, 3.77], [1.33, 13.44, 4.66], [4.07, 9.04, 5.5], [3.16, 11.48, 6.32], [3.17, 7.09, 7.18], [2.25, 9.53, 8.06], [1.34, 11.95, 8.84], [4.09, 7.58, 9.72], [3.21, 9.98, 10.67], [2.23, 12.4, 11.26], [2.32, 7.98, 12.34], [3.22, 12.49, 13.63], [1.43, 9.97, 14.11], [2.32, 7.6, 15.16], [2.31, 11.97, 16.03], [3.24, 9.55, 16.79], [4.16, 7.1, 17.69], [1.41, 11.49, 18.53], [2.32, 9.06, 19.35], [2.32, 13.45, 20.21], [3.23, 11.01, 21.09], [4.16, 8.58, 21.86], [1.39, 12.94, 22.74], [2.28, 10.55, 23.72], [5.91, 12.93, 2.15], [5.92, 8.58, 3.01], [4.99, 10.99, 3.76], [4.07, 13.44, 4.66], [6.82, 9.04, 5.5], [5.91, 11.48, 6.31], [5.91, 7.08, 7.18], [4.99, 9.52, 8.02], [4.07, 11.96, 8.82], [6.85, 7.58, 9.72], [5.89, 10.04, 10.49], [4.97, 12.42, 11.26], [4.99, 7.92, 12.3], [5.96, 12.53, 13.64], [4.14, 9.98, 14.19], [5.08, 7.61, 15.15], [5.05, 11.98, 16.06], [5.98, 9.55, 16.84], [6.9, 7.1, 17.69], [4.15, 11.49, 18.54], [5.07, 9.06, 19.36], [5.07, 13.45, 20.22], [5.97, 11.0, 21.1], [6.9, 8.58, 21.86], [4.13, 12.94, 22.74], [5.02, 10.55, 23.72], [-0.44, 2.92, 12.34]]}, "run_times": ["search for forms and paths on the learned potential PET-MAD, 26 runs (127 to 151 atoms): 2 to 936 s each on 8 vCPUs (AMD EPYC, Intel Xeon).", "search for forms and paths on the learned potential PET-MAD, 2 runs (149 to 151 atoms): 3,378 to 5,423 s each on 16 vCPUs (AMD EPYC, Intel Xeon).", "r²SCAN relaxations of forms, paths and saddles in the DFT code, 30 runs (128 to 151 atoms): 172 to 2,308 s each on 16 vCPUs (AMD EPYC, Intel Xeon).", "r²SCAN single point, with a search for lower electronic states, in the DFT code, 5 runs (129 to 151 atoms): 44 to 68 s each on one H100.", "PBEsol stresses of the perfect crystal, for its lattice, in the DFT code (1 atoms): 4 s on 16 vCPUs (AMD EPYC).", "PBEsol single point, with a search for lower electronic states, in the DFT code, 8 runs (129 to 151 atoms): 17 to 42 s each on one H100.", "RPBE stresses of the perfect crystal, for its lattice, in the DFT code (1 atoms): 5 s on 16 vCPUs (AMD EPYC).", "RPBE single point, with a search for lower electronic states, in the DFT code, 7 runs (150 to 151 atoms): 27 to 34 s each on one H100.", "r²SCAN single point, with a search for lower electronic states, in the DFT code, 11 runs (128 to 151 atoms): 372 to 1,899 s each on 16 vCPUs (AMD EPYC, Intel Xeon).", "r²SCAN single point, with a search for lower electronic states, in the DFT code, 2 runs (128 to 129 atoms): 40 to 42 s each on one H200.", "PBEsol single point, with a search for lower electronic states, in the DFT code, 2 runs (128 to 129 atoms): 18 to 19 s each on one H200.", "RPBE single point, with a search for lower electronic states, in the DFT code, 3 runs (128 to 129 atoms): 16 to 21 s each on one H200.", "r²SCAN relaxations of forms, paths and saddles in the DFT code, 5 runs (129 atoms): 147 to 1,610 s each on 8 vCPUs (AMD EPYC).", "r²SCAN relaxations of forms, paths and saddles in the DFT code, in which at least one calculation stopped for want of memory: 202 s on 8 vCPUs (AMD EPYC).", "PBEsol single point, with a search for lower electronic states, in the DFT code (128 atoms): 125 s on 16 vCPUs (AMD EPYC).", "RPBE single point, with a search for lower electronic states, in the DFT code (128 atoms): 130 s on 16 vCPUs (AMD EPYC)."]}